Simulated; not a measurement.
{"formula": "Cu3InS4", "space_group": "I-42m", "property": "orbital make-up of the electronic states", "method": {"name": "r²SCAN, with Löwdin's projections of the states", "program": "our DFT code", "known_error": "In our tests on 61 crystals, our DFT code and VASP agreed within 0.05 eV on a centre and 1 point on a share nine times in ten, but another choice of orbitals often changes a share by 10 to 60% of itself, and typically moves a centre by 0.1 eV, or by 0.3 for an early metal's d and 0.7 for a metal's p."}, "notes": ["Our DFT code projects the states on free atoms' orbitals, made orthogonal by Löwdin's method, and our own script averages over energy, so counts and shares are approximate.", "A shell's centre is the mean energy of the middle 80% of its filled states, over all its element's atoms, and its marks are the means around their 10% and 90% points. Its count includes its share of the bonds, so a formally empty shell has one too.", "Energies are from the Fermi level, and states are counted down to −12 eV, or −17 for In 5s, In 5p and S 3p. A shell may have gaps between its marks, so its centre is a mean and needn't be a level. Weight in a distant band can pull a mark far out, and the centre too.", "Densities of states are of both spins, and are converged to about 5%, except beside narrow peaks and in dips. Those at the Fermi level are averaged over about 0.1 eV, so beside a steep edge they take in its tail.", "The rest of the states lies in shells that aren't named, such as most elements' outer s, or in no orbital, as between the atoms. Most metals' empty p shells aren't projected on, so their neighbours' counts and shares take in part of that weight.", "These states are calculated without spin–orbit coupling, which would split In 5p."], "caution": "The crystal's structure or ground state is in some doubt; see the notes after the results.", "structure": {"cell": {"a": 5.351, "c": 10.693}, "sites": [["Cu", "2a", 0, 0, 0], ["Cu", "4d", 0, 0.5, 0.25], ["In", "2b", 0, 0, 0.5], ["S", "8i", 0.2322, 0.2322, 0.1333]], "relaxed_in": "r²SCAN", "starting_structure": "a guess, made by putting other elements into another crystal's structure, and relaxing or resizing it with learned potentials"}, "values": {"filled_shells": {"Cu 3d": {"electrons_per_atom": 9.6, "centre_eV": -2.37, "lower_mark_eV": -4.1, "upper_mark_eV": -0.9}, "In 5s": {"electrons_per_atom": 1.0, "centre_eV": -6.77, "lower_mark_eV": -13.7, "upper_mark_eV": -2.5}, "In 5p": {"electrons_per_atom": 1.6, "centre_eV": null, "lower_mark_eV": null, "upper_mark_eV": -1.3}, "S 3p": {"electrons_per_atom": 4.8, "centre_eV": -3.56, "lower_mark_eV": -5.6, "upper_mark_eV": -0.7}}, "states_at_the_fermi_level_per_eV_per_atom": 0.73, "mean_states_per_eV_per_atom_in_ranges_from_the_fermi_level": {"−1.5 to 0 eV": 0.96, "−0.3 to 0 eV": 0.73, "0 to 0.3 eV": 0.54, "0 to 1.5 eV": 0.17}, "shares_at_the_fermi_level_percent": {"S 3p": 52, "Cu 3d": 42, "In 5p": 1, "the rest": 4}, "states_at_the_fermi_level_per_eV_per_atom_of_its_element": {"Cu 3d": 0.82, "In 5s": 0.016, "In 5p": 0.069, "S 3p": 0.76}}, "ground_state": {"method": "r²SCAN", "program": "our DFT code", "energy_above_hull_meV_per_atom": 3, "magnetic_order": "none"}, "notes_on_the_results": {"notes": ["Part of In 5p lies far down, among the s bands, which pull its lower mark down to −13.5 eV, and can pull its centre too, which comes out at −6.31 eV, so neither is given as a value.", "Within 1.5 eV of the Fermi level the density of states, per eV and atom and averaged over about 0.1 eV, is highest (1.23) at −1.25 eV. It stays above half of that from −2.53 to +0.08 eV, which reaches beyond those 1.5 eV. Within 1.5 eV of the Fermi level it is lowest (0.000) at +1.35 eV.", "The remaining notes are on the crystal's structure and ground state.", "Learned potentials relaxed some other structures of this formula and put them higher, and DFT didn't calculate them, so one may still be lower."]}, "run_times": {"this_property": ["Our DFT code, r²SCAN single point with density of states (8 atoms, 8×8×8 k-mesh, 14×14×14 k-mesh for the density of states): 21 s on 16 vCPUs (AMD EPYC)."]}}